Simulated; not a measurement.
{"formula": "Y5NbRu6", "space_group": "Immm", "property": "orbital make-up of the electronic states", "method": {"name": "r²SCAN, with Löwdin's projections of the states", "program": "our DFT code", "known_error": "In our tests on 61 crystals, our DFT code and VASP agreed within 0.05 eV on a centre and 1 point on a share nine times in ten, but another choice of orbitals often changes a share by 10 to 60% of itself, and typically moves a centre by 0.1 eV, or by 0.3 for an early metal's d and 0.7 for a metal's p."}, "notes": ["Our DFT code projects the states on free atoms' orbitals, made orthogonal by Löwdin's method, and our own script averages over energy, so counts and shares are approximate.", "A shell's centre is the mean energy of the middle 80% of its filled states, over all its element's atoms, and its marks are the means around their 10% and 90% points. Its count includes its share of the bonds, so a formally empty shell has one too.", "Energies are from the Fermi level, and states are counted down to −12 eV, or −17 for Y 4d and Nb 4d. A shell may have gaps between its marks, so its centre is a mean and needn't be a level. Weight in a distant band can pull a mark far out, and the centre too.", "Densities of states are of both spins, and are converged to about 5%, except beside narrow peaks and in dips. Those at the Fermi level are averaged over about 0.1 eV, so beside a steep edge they take in its tail.", "The rest of the states lies in shells that aren't named, such as most elements' outer s, or in no orbital, as between the atoms. Most metals' empty p shells aren't projected on, so their neighbours' counts and shares take in part of that weight.", "The d shell of Y is wide enough to take in part of the neighbours' states, so its weight in the filled states and at the Fermi level can be too high."], "values": {"filled_shells": {"Y 4d": {"electrons_per_atom": 2.1, "centre_eV": -1.98, "lower_mark_eV": -3.4, "upper_mark_eV": -0.5}, "Nb 4d": {"electrons_per_atom": 3.9, "centre_eV": -2.52, "lower_mark_eV": -3.5, "upper_mark_eV": -0.8}, "Ru 4d": {"electrons_per_atom": 7.4, "centre_eV": -1.74, "lower_mark_eV": -3.1, "upper_mark_eV": -0.6}}, "states_at_the_fermi_level_per_eV_per_atom": 0.51, "mean_states_per_eV_per_atom_in_ranges_from_the_fermi_level": {"−1.5 to 0 eV": 1.42, "−0.3 to 0 eV": 0.57, "0 to 0.3 eV": 0.45, "0 to 1.5 eV": 0.46}, "shares_at_the_fermi_level_percent": {"Ru 4d": 42, "Y 4d": 27, "Nb 4d": 8, "the rest": 23}, "states_at_the_fermi_level_per_eV_per_atom_of_its_element": {"Y 4d": 0.33, "Nb 4d": 0.52, "Ru 4d": 0.43}}, "structure": {"cell": {"a": 4.74, "b": 6.735, "c": 14.16}, "sites": [["Y", "2a", 0, 0, 0], ["Y", "4i", 0, 0, 0.3323], ["Y", "4j", 0.5, 0, 0.1653], ["Nb", "2d", 0.5, 0, 0.5], ["Ru", "4h", 0, 0.2283, 0.5], ["Ru", "8l", 0, 0.2629, 0.1566]], "relaxed_in": "r²SCAN", "starting_structure": "a guess, made by putting other elements into another crystal's structure, and relaxing or resizing it with learned potentials"}, "ground_state": {"method": "r²SCAN", "program": "our DFT code", "energy_above_hull_meV_per_atom": 24, "magnetic_order": "none"}, "notes_on_the_results": {"notes": ["Within 1.5 eV of the Fermi level the density of states, per eV and atom and averaged over about 0.1 eV, is highest (2.09) at −1.10 eV. Within 1.5 eV of the Fermi level it is lowest (0.22) at +0.75 eV."]}, "run_times": {"this_property": ["Our DFT code, r²SCAN single point with density of states (12 atoms, 8×8×8 k-mesh, 15×15×15 k-mesh for the density of states): 73 s on 16 vCPUs (AMD EPYC)."]}}